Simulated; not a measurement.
{"series": "Wet etching by F⁻, with 3 further water molecules: Si(GeH₃)–H, with H or F on the centre", "what_changes": "the number of F groups on the centre", "about": "These values are gathered from the members' own records, and the series may have further members that aren't given here. A pair of members is compared in the methods that have both. The methods disagree on it if two put it in opposite orders, each by more than any stated margin, and it's otherwise too close to tell if one is within that margin. Signs are counted likewise. A percentage is null where the mean size is within the margin. Agreement between methods doesn't show that they're right.", "quantities": [{"quantity": "the free-energy barrier at 25 °C, in kJ/mol, as the largest rise from the separate reactants, their complex or an intermediate", "methods_and_checks": ["Each cluster is a free molecule, whose name gives the bond that breaks after a dash, or as atoms 1 and 2 of its SMILES, and one step's rate isn't a film's etch rate. The functionals' values are def2-TZVPD single points by PySCF 2.15.1, in SMD water unless another continuum is named, on B3LYP-D4's structures, which a learned potential proposed, and with B3LYP-D4's vibrations. Any CCSD(T) is Psi4 1.11's DLPNO, with MP2's correction to the basis limit and ωB97M-V's solvation. The separate reactants are the cluster alone, and the etchant with its waters, each at 1 mol/L but for water, which is pure. Every method's barrier is along the path whose top is the lowest found by ωB97M-V, though it may start from a minimum beside that path, and every method's highest free energy is on that same path, which needn't be the lowest by the other methods. These calculations missed their check against measurements. ωB97M-V's barriers are 13 kJ/mol (17%) off on average for molecules in water, and order 49 of 53 clearly different pairs rightly, but its differences are about as far off as the measured ones are large. Against films' etch rates it's 27 kJ/mol (30%) off for Si, Ge and their compounds, and 44 (54%) too low for metals' oxides. It orders only 24 of 35 clear pairs of films rightly, and wrongly makes nitride faster than silica in dilute HF, and Ge slower than Si in H₂O₂."], "members": [{"member": "SiH₂(GeH₃)–H", "note": "Associative.", "ωB97M-V": 115.9, "PBE0-D3(BJ)": 108.7, "r²SCAN-D4": 98.6, "LC-ωPBE-D3(BJ)": 120.2, "CCSD(T)": 124.5, "ωB97M-V in C-PCM": 112.5}, {"member": "SiH(GeH₃)F–H", "note": "Associative.", "ωB97M-V": 95.5, "PBE0-D3(BJ)": 88.7, "r²SCAN-D4": 76.0, "LC-ωPBE-D3(BJ)": 100.3, "CCSD(T)": 103.2, "ωB97M-V in C-PCM": 97.5}, {"member": "Si(GeH₃)F₂–H", "note": "Associative.", "ωB97M-V": 81.1, "PBE0-D3(BJ)": 74.5, "r²SCAN-D4": 66.6, "LC-ωPBE-D3(BJ)": 82.0, "CCSD(T)": 91.5, "ωB97M-V in C-PCM": 80.0}], "agreement": {"margin": 4.0, "all methods": {"on_each_member's_sign": {"agree": 3, "disagree": 0}, "on_each_pair's_order": {"agree": 3, "disagree": 0}}, "PBE0-D3(BJ) against ωB97M-V": {"on_each_member's_sign": {"agree": 3, "disagree": 0}, "on_each_pair's_order": {"agree": 3, "disagree": 0}, "mean_difference": -6.87, "mean_absolute_difference_as_percent_of_the_mean_size": 7.0, "mean_absolute_difference_in_changes_between_members_as_percent_of_their_mean_size": 1.7}, "r²SCAN-D4 against ωB97M-V": {"on_each_member's_sign": {"agree": 3, "disagree": 0}, "on_each_pair's_order": {"agree": 3, "disagree": 0}, "mean_difference": -17.1, "mean_absolute_difference_as_percent_of_the_mean_size": 17.5, "mean_absolute_difference_in_changes_between_members_as_percent_of_their_mean_size": 14.4}, "LC-ωPBE-D3(BJ) against ωB97M-V": {"on_each_member's_sign": {"agree": 3, "disagree": 0}, "on_each_pair's_order": {"agree": 3, "disagree": 0}, "mean_difference": 3.33, "mean_absolute_difference_as_percent_of_the_mean_size": 3.4, "mean_absolute_difference_in_changes_between_members_as_percent_of_their_mean_size": 11.2}, "CCSD(T) against ωB97M-V": {"on_each_member's_sign": {"agree": 3, "disagree": 0}, "on_each_pair's_order": {"agree": 3, "disagree": 0}, "mean_difference": 8.9, "mean_absolute_difference_as_percent_of_the_mean_size": 9.1, "mean_absolute_difference_in_changes_between_members_as_percent_of_their_mean_size": 7.8}, "ωB97M-V in C-PCM against ωB97M-V": {"on_each_member's_sign": {"agree": 3, "disagree": 0}, "on_each_pair's_order": {"agree": 3, "disagree": 0}, "mean_difference": -0.833, "mean_absolute_difference_as_percent_of_the_mean_size": 2.2, "mean_absolute_difference_in_changes_between_members_as_percent_of_their_mean_size": 15.5}}}, {"quantity": "the path's highest free energy above the separate reactants at 25 °C, in kJ/mol", "methods_and_checks": ["Each cluster is a free molecule, whose name gives the bond that breaks after a dash, or as atoms 1 and 2 of its SMILES, and one step's rate isn't a film's etch rate. The functionals' values are def2-TZVPD single points by PySCF 2.15.1, in SMD water unless another continuum is named, on B3LYP-D4's structures, which a learned potential proposed, and with B3LYP-D4's vibrations. Any CCSD(T) is Psi4 1.11's DLPNO, with MP2's correction to the basis limit and ωB97M-V's solvation. The separate reactants are the cluster alone, and the etchant with its waters, each at 1 mol/L but for water, which is pure. Every method's barrier is along the path whose top is the lowest found by ωB97M-V, though it may start from a minimum beside that path, and every method's highest free energy is on that same path, which needn't be the lowest by the other methods. These calculations missed their check against measurements. ωB97M-V's barriers are 13 kJ/mol (17%) off on average for molecules in water, and order 49 of 53 clearly different pairs rightly, but its differences are about as far off as the measured ones are large. Against films' etch rates it's 27 kJ/mol (30%) off for Si, Ge and their compounds, and 44 (54%) too low for metals' oxides. It orders only 24 of 35 clear pairs of films rightly, and wrongly makes nitride faster than silica in dilute HF, and Ge slower than Si in H₂O₂."], "members": [{"member": "SiH₂(GeH₃)–H", "ωB97M-V": 115.9, "PBE0-D3(BJ)": 108.7, "r²SCAN-D4": 98.6, "LC-ωPBE-D3(BJ)": 120.2, "CCSD(T)": 124.5, "ωB97M-V in C-PCM": 112.5}, {"member": "SiH(GeH₃)F–H", "ωB97M-V": 94.8, "PBE0-D3(BJ)": 88.7, "r²SCAN-D4": 76.0, "LC-ωPBE-D3(BJ)": 100.3, "CCSD(T)": 103.2, "ωB97M-V in C-PCM": 92.6}, {"member": "Si(GeH₃)F₂–H", "ωB97M-V": 68.3, "PBE0-D3(BJ)": 67.4, "r²SCAN-D4": 54.3, "LC-ωPBE-D3(BJ)": 76.2, "CCSD(T)": 83.7, "ωB97M-V in C-PCM": 61.0}], "agreement": {"margin": 4.0, "all methods": {"on_each_member's_sign": {"agree": 3, "disagree": 0}, "on_each_pair's_order": {"agree": 3, "disagree": 0}}, "PBE0-D3(BJ) against ωB97M-V": {"on_each_member's_sign": {"agree": 3, "disagree": 0}, "on_each_pair's_order": {"agree": 3, "disagree": 0}, "mean_difference": -4.73, "mean_absolute_difference_as_percent_of_the_mean_size": 5.1, "mean_absolute_difference_in_changes_between_members_as_percent_of_their_mean_size": 13.2}, "r²SCAN-D4 against ωB97M-V": {"on_each_member's_sign": {"agree": 3, "disagree": 0}, "on_each_pair's_order": {"agree": 3, "disagree": 0}, "mean_difference": -16.7, "mean_absolute_difference_as_percent_of_the_mean_size": 18.0, "mean_absolute_difference_in_changes_between_members_as_percent_of_their_mean_size": 10.1}, "LC-ωPBE-D3(BJ) against ωB97M-V": {"on_each_member's_sign": {"agree": 3, "disagree": 0}, "on_each_pair's_order": {"agree": 3, "disagree": 0}, "mean_difference": 5.9, "mean_absolute_difference_as_percent_of_the_mean_size": 6.3, "mean_absolute_difference_in_changes_between_members_as_percent_of_their_mean_size": 7.6}, "CCSD(T) against ωB97M-V": {"on_each_member's_sign": {"agree": 3, "disagree": 0}, "on_each_pair's_order": {"agree": 3, "disagree": 0}, "mean_difference": 10.8, "mean_absolute_difference_as_percent_of_the_mean_size": 11.6, "mean_absolute_difference_in_changes_between_members_as_percent_of_their_mean_size": 14.7}, "ωB97M-V in C-PCM against ωB97M-V": {"on_each_member's_sign": {"agree": 3, "disagree": 0}, "on_each_pair's_order": {"agree": 3, "disagree": 0}, "mean_difference": -4.3, "mean_absolute_difference_as_percent_of_the_mean_size": 4.6, "mean_absolute_difference_in_changes_between_members_as_percent_of_their_mean_size": 10.7}}}]}